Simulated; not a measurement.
{"material": "Pnma Ni₂Si(100) on P6₃mc CdS(11-20)", "family": "metals on semiconductors and insulators", "design": {"substrate": "CdS", "film": "Ni2Si", "fit": 1}, "method": "One abrupt interface between two stoichiometric slabs in vacuum, at 0 K, with the film strained to the substrate. Indices are on the axes of each space group's standard setting. Each crystal was relaxed beforehand in r²SCAN+rVV10 in VASP. The learned potential PET-MAD ranked its faces and endings, and with D3 chose the arrangement, and but for magnetic metals and some other magnets set the film's thinning and inner displacements and each slab's far face, which DFT holds as they are. r²SCAN+rVV10 in our DFT code (PAW, 480 eV, dipole correction) relaxed up to 6 Å on each side of the interface, and the same atoms of each slab alone, for up to three pairs of endings. The values are those of the pair with the highest work of separation less the cost of its two cuts, which is the potential's less what the bare slabs gain in DFT. Band edges are those of the unstrained bulk crystals in HSE06, plus any spin–orbit shift from r²SCAN in VASP, lined up by the atoms' potentials in each slab's middle, and followed to the interface along any field there.", "check_against_measurements": {"summary": "The barriers were compared with published measurements on 249 pairs, whatever face was measured and with a pair's two barriers related by its measured gap, and were 0.45 eV off for electrons and 0.53 for holes (root mean square), with the largest misses on wide gaps. Their differences between two substrates under one metal beat predicting none, though for electrons only narrowly without the gaps of over 5 eV, but those between two metals on one substrate didn't: they were 0.44 eV off against 0.38, though 70% of those measured at 0.2 eV or more had the right sign. The works were compared with those of 62 pairs, mostly from liquid drops on ceramics or glass and then raised by 28% (the median by which the solid metals' calculated surface energies exceed their liquids' measured surface tensions), and were 0.76 J/m² too high on average, most of all on nitrides, SiC and diamond, and their differences were worse than predicting none (1.04 against 0.54 J/m²). The dipole is unchecked. Where two metals' barriers were calculated to differ by 0.65 eV or more, the measured difference was typically a third of that, so a ranking of metals is the calculation's, and may not hold in real contacts. The 25 electron barriers that were calculated at 0.6 eV or less, with 1.5 eV or more for holes, were 0.5 eV too low on average. About a fifth of the library was added after this comparison: most of its magnets, ordered alloys and semimetals, every crystal of over 24 atoms, and those with Pr, Nd or a noble gas. Eleven electron barriers with those metals, seven of them Cr's, were then 0.77 eV off, or 0.43 without Cr on BN, which was 2.2 eV too low. Three more were stopped unfinished.", "properties": {"electron barrier": {"bar": "missed, with an error in a change of substrate of 0.63 eV, against a bar of 0.40 and 1.31 for predicting no change", "least_change_taken_as_resolved": "0.65 eV"}, "hole barrier": {"bar": "missed, with an error in a change of substrate of 0.80 eV, against a bar of 0.40 and 1.71 for predicting no change", "least_change_taken_as_resolved": "0.8 eV"}}, "failed": {"a barrier's change between two metals on one substrate": "an error of 0.44 eV, against a bar of 0.40 and 0.38 for predicting no change", "work of separation": "an error in a change of 1.04 J/m², against a bar of 0.45 and 0.54 for predicting no change"}}, "known_limit": "Against measurements of liquid metals on crystals with a gap, this method's works of separation did worse than predicting no change. They are those of ideal, clean faces, and can be many times the measured ones, above all on diamond, SiC and nitrides.", "warnings": ["Nothing tests how far the two crystals would react in time, or whether this interface could be grown. Other faces, endings or oxygen contents can give very different values."], "caution": "Some of these results are doubtful; see the notes after them.", "substrate": {"formula": "CdS", "space_group": "P6_3mc", "lattice_lengths_A": [4.149, 4.149, 6.761], "face": "(11-20)", "cells_in_the_ending": 1, "outer_planes_before_relaxing": "Cd₂S₂, Cd₂S₂ at 2.1 Å", "on_the_relaxed_bare_face": "each element's outermost atom lies at a depth of 0.0 Å for S and 0.6 Å for Cd", "hse06_gap_eV": 2.19, "r2scan_rvv10_gap_without_spin_orbit_coupling_eV": 1.59, "spin_orbit_coupling_included": true, "bare_ionisation_energy_eV": 6.67, "bare_electron_affinity_eV": 4.48}, "film": {"formula": "Ni2Si", "space_group": "Pnma", "lattice_lengths_A": [4.913, 3.698, 6.996], "face": "(100)", "cells_in_the_ending": 1, "outer_planes_before_relaxing": "Ni, Ni at 0.4 Å, NiSi at 1.1 Å, NiSi at 1.7 Å", "on_the_relaxed_bare_face": "each element's outermost atom lies at a depth of 0.0 Å for Ni and 0.7 Å for Si", "note": "The lattice lengths are the unstrained crystal's, and the bare levels the strained film's.", "bare_work_function_eV": 4.73}, "fit": "2 cells of Ni₂Si(100) on 1 of CdS(11-20), with [001] along [0001], in 48.6 Å² and 96 atoms; the film is strained by −2.8% and −3.4% in the plane and +5.4% along its normal", "values": {"electron_barrier_eV": 0.24, "hole_barrier_eV": 1.95, "work_of_separation_J_per_m2": 1.68, "shortest_distance_across_A": 2.2, "interface_dipole_eV": 0.01}, "standard_errors": {"electron_barrier_eV": 0.2, "hole_barrier_eV": 0.2, "interface_dipole_eV": 0.2}, "definitions": {"electron_barrier_eV": "The substrate's conduction edge less the Fermi level.", "hole_barrier_eV": "The Fermi level less the substrate's valence edge.", "work_of_separation_J_per_m2": "The energy to part the interface into two relaxed slabs, with the film still strained.", "shortest_distance_across_A": "The shortest distance between an atom of the substrate and one of the film.", "interface_dipole_eV": "How far joining raises the film's levels against the substrate's, from where a common vacuum level puts them.", "standard_errors": "Rough allowances for tied endings, a field in a slab, charge in r²SCAN's bands or a semimetal's gap on the k-mesh. They aren't statistical, and leave out the method's own error."}, "search": ["the learned potential PET-MAD, with D3's dispersion, relaxed 48 placings of 3 pairs of endings, and has a work of separation of 1.79 J/m² for this one", "CdS ends, before relaxing and in one cell of its face, in Cd₂S₂, Cd₂S₂ at 2.1 Å", "Ni₂Si ends, before relaxing and in one cell of its face, in Ni, Ni at 0.4 Å, NiSi at 1.1 Å, NiSi at 1.7 Å"], "other_endings": ["in the same DFT with Ni₂Si ending in Ni, NiSi at 0.7 Å, NiSi at 1.3 Å, Ni at 2.0 Å, which ranks 0.16 J/m² behind: electron barrier 0.19 eV, hole barrier 2.00 eV, dipole +0.36 eV and work of separation 1.39 J/m², with a bare work function of 5.04 eV for Ni₂Si and Ni–S nearest across (its joined cell's furthest atom, of Cd, moved 0.58 Å; less sure, for charge in r²SCAN's own bands)", "in the same DFT with Ni₂Si ending in NiSi, NiSi at 0.7 Å, Ni at 1.4 Å, Ni at 1.8 Å, which ranks 0.36 J/m² behind: electron barrier 0.37 eV, hole barrier 1.82 eV, dipole −0.02 eV and work of separation 1.31 J/m², with a bare work function of 4.83 eV for Ni₂Si and Ni–S nearest across (its joined cell's furthest atom, of Cd, moved 0.64 Å)"], "bonding": "shortest distance across 2.20 Å (Ni–S, the film's atom first); contacts within 1.17 times their covalent radii and 0.7 Å of both atoms' shortest: Ni–S 10.3 per nm² at 2.20–2.32 Å, Ni–Cd 16.5 per nm² at 2.53–2.93 Å", "structure": {"cell_A": [[6.761, 0.0, 0.0], [0.0, 7.187, 0.0], [0.0, 0.0, 43.2]], "symbols": "Cd Cd S S Cd Cd S S Cd Cd S S Cd Cd S S Cd Cd S S Cd Cd S S Cd Cd S S Cd Cd S S Cd Cd S S Ni Si Si Ni Ni Ni Ni Si Si Ni Ni Ni Ni Si Si Ni Ni Ni Ni Si Si Ni Ni Ni Ni Si Si Ni Ni Ni Ni Si Si Ni Ni Ni Ni Si Si Ni Ni Ni Ni Si Si Ni Ni Ni Ni Si Si Ni Ni Ni Ni Si Si Ni Ni Ni", "substrate_atoms": 36, "positions_from_the_learned_potential_A": [[6.43, 4.38, 7.33], [3.05, 2.8, 7.33], [4.12, 4.92, 6.72], [0.74, 2.27, 6.72], [6.75, 1.17, 8.84], [3.37, 6.02, 8.84], [4.19, 1.24, 8.94], [0.81, 5.95, 8.94], [6.74, 4.77, 11.03], [3.36, 2.42, 11.03], [4.19, 4.81, 10.96], [0.81, 2.37, 10.96], [0.0, 1.2, 13.06], [3.38, 5.99, 13.06], [4.22, 1.2, 13.06], [0.84, 5.99, 13.06], [0.0, 4.79, 15.13], [3.38, 2.4, 15.13], [4.22, 4.79, 15.13], [0.84, 2.4, 15.13], [0.0, 1.2, 17.2], [3.38, 5.99, 17.2], [4.22, 1.2, 17.2], [0.84, 5.99, 17.2], [6.74, 4.86, 19.28], [3.35, 2.34, 19.27], [4.21, 4.72, 19.26], [0.82, 2.48, 19.25], [6.68, 1.37, 21.28], [3.39, 5.77, 21.37], [4.18, 1.03, 21.29], [0.89, 6.17, 21.27], [0.13, 5.91, 23.59], [3.32, 1.4, 23.59], [4.4, 4.41, 23.33], [0.78, 2.48, 23.47], [0.05, 6.0, 36.48], [2.27, 6.01, 36.44], [5.64, 0.61, 36.05], [3.43, 0.62, 35.86], [1.12, 0.62, 35.23], [4.83, 6.0, 34.86], [2.49, 6.01, 34.1], [0.27, 6.0, 34.07], [3.66, 0.62, 33.57], [5.88, 0.61, 33.42], [1.5, 0.62, 32.67], [4.33, 6.0, 32.29], [6.74, 6.0, 31.75], [2.17, 6.01, 31.39], [5.55, 0.62, 31.14], [3.36, 0.61, 30.81], [0.91, 0.59, 30.18], [5.03, 6.03, 29.77], [2.57, 6.03, 29.21], [0.39, 6.03, 28.73], [3.7, 0.63, 28.47], [5.88, 0.6, 28.17], [1.55, 0.54, 27.64], [4.29, 5.92, 27.24], [0.07, 6.08, 26.38], [2.26, 5.95, 25.65], [5.57, 0.69, 25.81], [3.38, 0.66, 26.0], [1.01, 0.89, 25.07], [4.55, 6.08, 24.79], [0.05, 2.41, 36.48], [2.27, 2.41, 36.44], [5.64, 4.21, 36.05], [3.43, 4.21, 35.86], [1.12, 4.21, 35.23], [4.83, 2.41, 34.86], [2.49, 2.41, 34.1], [0.27, 2.41, 34.07], [3.66, 4.21, 33.57], [5.88, 4.21, 33.42], [1.5, 4.21, 32.67], [4.33, 2.41, 32.29], [6.74, 2.41, 31.75], [2.17, 2.41, 31.39], [5.55, 4.21, 31.14], [3.36, 4.21, 30.81], [0.92, 4.24, 30.16], [4.92, 2.39, 29.78], [2.5, 2.44, 29.09], [0.29, 2.38, 28.95], [3.77, 4.23, 28.62], [5.98, 4.23, 28.28], [1.76, 4.48, 27.46], [4.4, 2.52, 27.25], [0.0, 2.42, 26.75], [2.21, 2.46, 26.49], [5.57, 4.27, 26.06], [3.45, 3.97, 25.35], [0.96, 3.99, 25.14], [5.56, 2.62, 24.52]], "relaxed_positions_A": [[6.43, 4.38, 7.33], [3.05, 2.8, 7.33], [4.12, 4.92, 6.72], [0.74, 2.27, 6.72], [6.75, 1.17, 8.84], [3.37, 6.02, 8.84], [4.19, 1.24, 8.94], [0.81, 5.95, 8.94], [6.74, 4.77, 11.03], [3.36, 2.42, 11.03], [4.19, 4.81, 10.96], [0.81, 2.37, 10.96], [0.0, 1.2, 13.06], [3.38, 5.99, 13.06], [4.22, 1.2, 13.06], [0.84, 5.99, 13.06], [0.0, 4.79, 15.13], [3.38, 2.4, 15.13], [4.22, 4.79, 15.13], [0.84, 2.4, 15.13], [0.0, 1.2, 17.2], [3.38, 5.99, 17.2], [4.22, 1.2, 17.2], [0.84, 5.99, 17.2], [6.68, 4.87, 19.28], [3.31, 2.39, 19.24], [4.17, 4.76, 19.26], [0.78, 2.49, 19.25], [6.6, 1.41, 21.3], [3.31, 5.85, 21.38], [4.09, 1.11, 21.26], [0.81, 6.22, 21.22], [0.09, 5.83, 23.56], [3.2, 1.63, 23.54], [4.36, 4.49, 23.23], [0.59, 2.41, 23.56], [0.15, 5.99, 36.59], [2.37, 5.99, 36.54], [5.74, 0.6, 36.15], [3.53, 0.6, 35.96], [1.22, 0.6, 35.33], [4.93, 5.99, 34.96], [2.59, 5.99, 34.2], [0.37, 5.99, 34.17], [3.76, 0.6, 33.67], [5.98, 0.6, 33.52], [1.6, 0.61, 32.77], [4.43, 5.99, 32.39], [6.84, 5.99, 31.85], [2.27, 6.0, 31.49], [5.65, 0.61, 31.24], [3.46, 0.6, 30.91], [0.98, 0.58, 30.23], [5.15, 6.0, 29.84], [2.66, 6.01, 29.29], [0.51, 5.99, 28.77], [3.82, 0.61, 28.59], [6.0, 0.57, 28.25], [1.71, 0.51, 27.66], [4.29, 5.94, 27.29], [0.13, 5.98, 26.49], [2.32, 5.92, 25.73], [5.62, 0.55, 25.98], [3.44, 0.67, 25.88], [0.99, 0.73, 25.1], [4.62, 5.98, 24.85], [0.15, 2.4, 36.59], [2.37, 2.4, 36.54], [5.74, 4.2, 36.15], [3.53, 4.2, 35.96], [1.22, 4.2, 35.33], [4.93, 2.4, 34.96], [2.59, 2.4, 34.2], [0.37, 2.4, 34.17], [3.76, 4.2, 33.67], [5.98, 4.2, 33.52], [1.6, 4.2, 32.77], [4.43, 2.4, 32.39], [6.84, 2.4, 31.85], [2.27, 2.4, 31.49], [5.65, 4.2, 31.24], [3.46, 4.2, 30.91], [0.99, 4.21, 30.22], [5.09, 2.39, 29.83], [2.63, 2.41, 29.21], [0.45, 2.38, 28.93], [3.87, 4.22, 28.71], [6.05, 4.21, 28.28], [1.88, 4.36, 27.54], [4.38, 2.49, 27.28], [0.05, 2.37, 26.78], [2.21, 2.41, 26.38], [5.55, 4.22, 26.08], [3.45, 3.9, 25.28], [0.93, 3.98, 25.17], [5.48, 2.4, 24.72]], "largest_force_eV_per_A": 0.036}, "notes_on_the_results": {"warnings": ["The Fermi level has reached r²SCAN's own conduction band, whose carriers hold it back, so the barriers are less sure. The edges are read just behind the relaxed atoms."]}, "run_times": ["structure search with the learned potential PET-MAD and D3 (96 atoms): 333 s on 16 vCPUs (AMD EPYC).", "r²SCAN+rVV10 potentials and edges of a bulk crystal in our DFT code (4 atoms): 5 s on 16 vCPUs (Intel Xeon).", "HSE06 band edges of a bulk crystal in our DFT code (4 atoms): 23 s on 16 vCPUs (Intel Xeon).", "r²SCAN+rVV10 relaxation of a slab in our DFT code, 7 runs (36 to 96 atoms): 56 to 356 s each on 16 vCPUs (Intel Xeon).", "r²SCAN+rVV10 single point of a slab in our DFT code, 7 runs (36 to 96 atoms): 55 to 952 s each on 16 vCPUs (AMD EPYC, Intel Xeon)."]}